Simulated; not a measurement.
{"formula": "CaSc3Pd8", "space_group": "R3m", "property": "plasma frequency and Fermi velocity", "method": {"name": "r²SCAN", "program": "The DFT code and BoltzTraP2 26.3.1", "known_error": "In our tests on 28 metals, its plasma frequencies missed the measured ones by 13% in the median and were mostly too high, most of all in the magnets Fe and FeSn, at 1.7 and 2.6 times the measured."}, "notes": ["BoltzTraP2 interpolated the bands from 728 irreducible k-points. The sums over the Fermi surface are at 300 K, without spin–orbit coupling. The plasma frequency is Drude's, unscreened. All electrons are taken to have one mean free path λ, which isn't calculated. Correlations that make electrons heavier are left out."], "structure": {"cell": {"a": 5.302, "c": 25.983}, "sites": [["Ca", "3a", 0, 0, 0], ["Sc", "3a", 0, 0, 0.1266], ["Sc", "3a", 0, 0, 0.498], ["Sc", "3a", 0, 0, 0.6205], ["Pd", "3a", 0, 0, 0.3121], ["Pd", "3a", 0, 0, 0.8122], ["Pd", "9b", 0.1658, 0.8342, 0.3973], ["Pd", "9b", 0.1677, 0.8323, 0.8939]], "relaxed_in": "r²SCAN", "starting_structure": "a guess, made by putting other elements into a known structure and scaling its cell"}, "values": {"plasma_frequency_eV": 3.3, "rms_fermi_velocity_1e5_m_per_s": 3.83, "resistivity_times_mean_free_path_1e-16_ohm_m2": 19.0, "lowest_plasma_frequency_eV": 3.27, "highest_plasma_frequency_eV": 3.37, "resistivity_times_mean_free_path_along_best_axis_1e-16_ohm_m2": 18.5, "resistivity_times_mean_free_path_along_worst_axis_1e-16_ohm_m2": 19.3}, "ground_state": {"method": "r²SCAN", "program": "dft", "energy_above_hull_meV_per_atom": 192, "magnetic_order": "none"}, "notes_on_the_results": {"notes": ["The plasma frequency is 3.27 eV in the ab plane and 3.37 along c, with a root mean square of 3.30. On their own k-mesh, these sums have 0.50 states per eV and atom at the Fermi level.", "The resistivity times λ is 19.3 × 10⁻¹⁶ Ω m² in the ab plane and 18.5 along c, with a harmonic mean of 19.0."]}, "run_times": {"this_property": ["r²SCAN single point with band energies (12 atoms, 256 k-points, bands at 48 k-points): 51 s on 4 vCPUs (Intel Xeon).", "r²SCAN single point with band energies, 6 runs (12 atoms, 256 k-points): from 22 s (bands at 132 k-points) to 1.7 min (bands at 320 k-points) on 16 vCPUs, summing to 6.2 min.", "BoltzTraP2, band interpolation and Boltzmann transport, 4 runs (12 atoms, 9 bands): from 2 s (48 irreducible k-points) to 6 s (728 irreducible k-points) on 4 vCPUs (AMD EPYC), summing to 13 s.", "Together these used 1.7 vCPU-hours."]}}